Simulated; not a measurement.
{"reaction": "Ru(C6H6)(chd) + OH → Ru(cyclo[CH2CHCHCHCHCH])(C6H6) + H2O", "what": "Abstraction in the gas: OH takes H from C.", "abbreviations": {"chd": "1,3-cyclohexadiene, C6H8", "C6H6": "benzene, C6H6"}, "about": "One reaction of two uncharged molecules in the gas. The first is a precursor for atomic layer or chemical vapour deposition, a fragment of one or the product of its earlier exchanges, and the other a co-reactant, etchant, by-product or radical that it may meet. Such reactions run where doses overlap, and are only analogues of those on a surface. The reaction was listed by rule, so the same pair may react faster in another way, and its molecules may never have been made. Each is taken as a monomer, though some, such as BH3 and many of Al's, dimerise. Formulas show which atoms are joined, and no multiple bonds.", "method": {"program": "PySCF 2.15.1, in Gaussian basis sets with density fitting. Elements beyond Kr have scalar-relativistic core potentials, and lighter ones no relativity.", "search": "The learned potential OrbMol-v2 searched each molecule's shapes, conformers and spins. It sought the path from random guesses with the bonds half made, and by drawing the free molecules together, and followed each saddle down on both sides. Isomers of one complex are taken to interconvert freely.", "structures": "The lowest few forms of each molecule and the lowest path's saddles were relaxed in ωB97X-D3(BJ), in def2-TZVP with def2-SVP on C and H. So were that path's intermediates, and the reactants' complex and the deepest one where the potential binds them by over 34 kJ/mol, in one whole spin. That functional also gave the harmonic vibrations (by finite differences), the dipoles, the Mayer bond orders and the Hirshfeld charges, whose free atoms are spherical, spin-restricted Hartree–Fock ones.", "energies": "Single points on those structures in def2-TZVPD, with no counterpoise correction. ωB97M-V is the main method, and each molecule has the spin that is lowest in it. Open shells are unrestricted, and so is a singlet saddle, pair's complex or molecule with a partly filled d shell, where ωB97X-D3(BJ) finds that lower. Those states were tested for stability only in that functional, from which the others start. The d⁰ molecules of Cr, Ru and Os were tested too, unless a doubt says otherwise, but are taken as open shells only where all four functionals prefer that by 8 kJ/mol or more, since exact exchange favours it. Other singlet molecules are restricted and untested. r²SCAN has no exact exchange, and usually puts barriers too low. Spin–orbit coupling is left out, but for the levels of free O, OH and halogen atoms, which are from separate first-order PBE0 runs in our DFT code.", "thermal_terms": "Ideal gases at 1 bar, of rigid rotors with unscaled harmonic vibrations, each in one conformer. The entropy of modes under about 100 cm⁻¹ is damped by Grimme's formula. All the methods share these terms.", "rates": "Transition-state theory from the free reactants over each saddle, with Eckart's tunnelling. That is in series with their meeting, as hard spheres 5 Å across, and with the products' parting, by detailed balance with such a meeting (or for a single product, with its falling apart at kT/h). They're forward rates, in the limit of high pressure, with any complex in a steady state. An error of 10 kJ/mol changes one eightfold at 300 °C. The shared entropies' error can be tenfold too, and isn't in the spread."}, "known_errors": ["Against measurements on small molecules, ωB97M-V missed three of our five marks. Its reaction enthalpies are off by 7 kJ/mol on average (8%) in 27 cases with no transition metal, which passed, and by 20 (24%) in 14 with one, which missed. Its 16 rates of abstraction are off threefold on average, which passed. Its 12 other rates are off twentyfold, and their changes between like cases by 106%, which missed. The worst are its only two of transition metals: Ti(NMe2)4 with NH3 is ten million times too slow, for no known reason, and Fe(CO)4 with H2, which changes spin, 20,000 times too fast. Its 20 activation energies are off by 7 kJ/mol (42%), which missed. In that order CCSD(T), which lacks that Ti case, is off by 6%, 16%, elevenfold, eightfold and 21%. Four more cases have no calculated rate. Nearly all the rates are of silanes and germanes, and none is of Mo, W, Ru, Rh or Ir, nor of an exchange between centres, a silylation, an addition to an oxo or a transfer of O.", "In 47 random cases with a rate, most of them small, a separate search from other random starts gave one over ten times higher in 1 (2%), by 300,000 times, and over ten times lower in 2.", "DFT refines only the potential's lowest saddle for a stage, unless that fails. "], "molecules": {"Ru(C6H6)(chd)": {"spin": "singlet", "reacting_bonds": ["C–H 1.10 Å, order 0.94"], "charges_e": ["Ru +0.32", "C -0.08"], "dipole_D": 2.07, "symmetry_number": 1}, "OH": {"spin": "doublet", "dipole_D": 1.75, "symmetry_number": 1}, "Ru(cyclo[CH2CHCHCHCHCH])(C6H6)": {"spin": "doublet", "charges_e": ["Ru +0.29"], "dipole_D": 1.59, "symmetry_number": 1}, "H2O": {"spin": "singlet", "reacting_bonds": ["O–H 0.96 Å, order 1.00"], "dipole_D": 2.05, "symmetry_number": 2}}, "reaction_enthalpy_at_298_K_kJ_mol": {"ωB97M-V": -136.7, "PW6B95-D3(BJ)": -139.8, "PBE0-D3(BJ)": -130.5, "r²SCAN-D4": -134.4, "range": "9.3 kJ/mol, 7% of their mean size", "signs": "agree"}, "of_which_zero_point_kJ_mol": -2.8, "reaction_entropy_at_298_K_J_mol_K": 11.7, "ωB97M-V_reaction_free_energy_at_1_bar_kJ_mol": {"100 °C": -141.0, "200 °C": -142.2, "300 °C": -143.5, "400 °C": -144.8}, "paths": [{"whole_spin": "doublet", "tries": 224, "path": "The lowest found. A lower one may exist.", "stages": [{"saddle_between": "the reactants' complex and the products' complex, by descents on the potential, whose saddle is like this one", "imaginary_mode_cm-1": "1632i", "enthalpy_over_the_free_reactants_at_298_K_kJ_mol": {"ωB97M-V": -58.2, "PW6B95-D3(BJ)": -63.2, "PBE0-D3(BJ)": -69.5, "r²SCAN-D4": -94.3, "range": "36.1 kJ/mol, 51% of their mean size", "signs": "agree"}, "of_which_zero_point_kJ_mol": -2.9, "entropy_at_298_K_J_mol_K": -155.8, "parting": ["C–H 1.38 Å, order 0.50"], "forming": ["O–H 1.21 Å, order 0.47"], "other_bonds_between_the_two": ["Ru–O 2.12 Å, order 0.46"], "charge_on_the_first_reactants_atoms_e": 0.16, "spin_on_them": 0.93, "structure_Å": "Ru 0.00 0.00 0.00; C 1.08 -1.01 1.59; H 2.13 -0.70 1.54; C 0.31 -0.65 2.75; H 0.69 0.13 3.42; C -0.88 -1.30 3.02; H -1.46 -1.00 3.91; C -1.46 -2.25 2.13; H -1.98 -1.32 1.25; H -2.27 -2.87 2.53; C -0.54 -2.90 1.10; H -0.07 -3.82 1.51; H -1.13 -3.23 0.23; C 0.57 -1.95 0.65; H 1.30 -2.40 -0.03; C 0.79 0.05 -2.06; H 0.94 -0.79 -2.75; C -0.42 0.78 -2.08; H -1.23 0.47 -2.74; C -0.63 1.83 -1.13; H -1.60 2.32 -1.11; C 0.38 2.23 -0.23; H 0.21 3.05 0.47; C 1.58 1.47 -0.18; H 2.34 1.69 0.56; C 1.78 0.38 -1.09; H 2.70 -0.21 -1.02; O -2.02 -0.57 0.29; H -2.55 0.19 0.57"}], "lowest_complexes_found": [{"what": "the reactants' complex", "enthalpy_over_the_free_reactants_at_298_K_kJ_mol": {"ωB97M-V": -143.5, "PW6B95-D3(BJ)": -138.7, "PBE0-D3(BJ)": -136.6, "r²SCAN-D4": -156.0, "range": "19.4 kJ/mol, 14% of their mean size", "signs": "agree"}, "entropy_at_298_K_J_mol_K": -148.0, "parting": ["C–H 1.10 Å, order 0.92"], "forming": ["O–H 2.51 Å, order 0.00"], "other_bonds_between_the_two": ["Ru–O 1.94 Å, order 0.89"], "charge_on_the_first_reactants_atoms_e": 0.32, "spin_on_them": 0.85}]}], "rates": {"°C": [100, 200, 300, 400], "log10_rate_constant_cm3_per_molecule_and_s": {"ωB97M-V": [-9.3, -9.2, -9.3, -9.6], "PW6B95-D3(BJ)": [-9.3, -9.2, -9.2, -9.4], "PBE0-D3(BJ)": [-9.3, -9.2, -9.2, -9.2], "r²SCAN-D4": [-9.3, -9.2, -9.2, -9.1], "range": [0.0, 0.0, 0.1, 0.5]}, "ωB97M-V_log10_chance_per_collision": [0.0, 0.0, -0.2, -0.5], "ωB97M-V_limited_at_300_°C_by": "the reactants' meeting, so this is only a ceiling, and the need to line up can make the real rate far lower", "ωB97M-V_tunnelling_factor_at_the_highest_saddle": [1.0, 1.0, 1.0, 1.0]}, "doubts": ["Some of these results are doubtful; see the notes after them."], "notes_on_the_results": {"doubts": ["On the potential the doublet saddle's descent towards the products stops in a strained form, about 42 kJ/mol over them. The way between the two wasn't sought, so the barrier may be higher.", "Its highest saddle lies below the free reactants in electronic energy, where transition-state theory overstates the rate. No barrier was sought on the way into the complex before it."]}, "run_times": ["search over shapes, conformers and spins, with the learned potential OrbMol-v2, 2 runs (26 to 27 atoms): 127 to 185 s each on 16 vCPUs (AMD EPYC, Intel Xeon).", "ωB97X-D3(BJ) relaxations and vibrations, and single points in four functionals, in PySCF, 2 runs (26 to 27 atoms): 5,092 to 7,426 s each on 8 vCPUs (AMD EPYC).", "search over shapes, conformers and spins, with the learned potential OrbMol-v2, 2 runs (2 to 3 atoms): 9 to 13 s each on 4 vCPUs (Intel Xeon).", "ωB97X-D3(BJ) relaxations and vibrations, and single points in four functionals, in PySCF, 2 runs (2 to 3 atoms): 7 to 18 s each on 4 vCPUs (AMD EPYC).", "search for a reaction's path, with the learned potential OrbMol-v2, 2 runs (29 atoms): 1,090 to 1,333 s each on 16 vCPUs (AMD EPYC, Intel Xeon).", "ωB97X-D3(BJ) saddle search and vibrations, and single points in four functionals, in PySCF (29 atoms): 9,840 s on 16 vCPUs (AMD EPYC).", "ωB97X-D3(BJ) relaxation of a complex, its vibrations, and single points in four functionals, in PySCF (29 atoms): 6,235 s on 16 vCPUs (Intel Xeon)."]}